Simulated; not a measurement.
{"formula": "Y2Pd5Ag", "space_group": "Pbam", "property": "orbital make-up of the electronic states", "method": {"name": "r²SCAN, with Löwdin's projections of the states", "program": "our DFT code", "known_error": "In our tests on 61 crystals, our DFT code and VASP agreed within 0.05 eV on a centre and 1 point on a share nine times in ten, but another choice of orbitals often changes a share by 10 to 60% of itself, and typically moves a centre by 0.1 eV, or by 0.3 for an early metal's d and 0.7 for a metal's p."}, "notes": ["Our DFT code projects the states on free atoms' orbitals, made orthogonal by Löwdin's method, and our own script averages over energy, so counts and shares are approximate.", "A shell's centre is the mean energy of the middle 80% of its filled states, over all its element's atoms, and its marks are the means around their 10% and 90% points. Its count includes its share of the bonds, so a formally empty shell has one too.", "Energies are from the Fermi level, and states are counted down to −12 eV, or −17 for Y 4d. A shell may have gaps between its marks, so its centre is a mean and needn't be a level. Weight in a distant band can pull a mark far out, and the centre too.", "Densities of states are of both spins, and are converged to about 5%, except beside narrow peaks and in dips. Those at the Fermi level are averaged over about 0.1 eV, so beside a steep edge they take in its tail.", "The d shell of Y is wide enough to take in part of the neighbours' states, so its weight in the filled states and at the Fermi level can be too high."], "caution": "Some of these results are doubtful; see the notes after them.", "values": {"filled_shells": {"Y 4d": {"electrons_per_atom": 2.0, "centre_eV": -2.98, "lower_mark_eV": -5.0, "upper_mark_eV": -0.7}, "Pd 4d": {"electrons_per_atom": 9.3, "centre_eV": -2.92, "lower_mark_eV": -4.4, "upper_mark_eV": -1.5}, "Ag 4d": {"electrons_per_atom": 9.8, "centre_eV": -5.08, "lower_mark_eV": -5.5, "upper_mark_eV": -3.1}}, "states_at_the_fermi_level_per_eV_per_atom": 0.18, "mean_states_per_eV_per_atom_in_ranges_from_the_fermi_level": {"−1.5 to 0 eV": 0.59, "−0.3 to 0 eV": 0.19, "0 to 0.3 eV": 0.16, "0 to 1.5 eV": 0.23}, "shares_at_the_fermi_level_percent": {"Y 4d": 34, "Pd 4d": 13, "Ag 4d": 1, "the rest": 52}, "states_at_the_fermi_level_per_eV_per_atom_of_its_element": {"Y 4d": 0.24, "Pd 4d": 0.036, "Ag 4d": 0.01}}, "structure": {"cell": {"a": 5.787, "b": 11.563, "c": 4.174}, "sites": [["Y", "4g", 0.2268, 0.1314, 0], ["Pd", "2b", 0, 0, 0.5], ["Pd", "4g", 0.2335, 0.3786, 0], ["Pd", "4h", 0.0213, 0.7504, 0.5], ["Ag", "2d", 0, 0.5, 0.5]], "relaxed_in": "r²SCAN", "starting_structure": "a guess, made by putting other elements into another crystal's structure, and relaxing or resizing it with learned potentials"}, "ground_state": {"method": "r²SCAN", "program": "our DFT code", "energy_above_hull_meV_per_atom": 0, "magnetic_order": "none"}, "notes_on_the_results": {"notes": ["Within 1.5 eV of the Fermi level the density of states, per eV and atom and averaged over about 0.1 eV, is highest (1.25) at −1.20 eV. Within 1.5 eV of the Fermi level it is lowest (0.057) at +1.00 eV.", "The rest of the states lies in shells that aren't named, such as most elements' outer s, or in no orbital, as between the atoms. At the Fermi level it is so large that the named shells are a poor description. Most metals' empty p shells aren't projected on, so their neighbours' counts and shares take in part of that weight.", "The remaining notes are on the crystal's structure and ground state.", "Learned potentials relaxed some other structures of this formula and put them higher, and DFT didn't calculate them, so one may still be lower."]}, "run_times": {"this_property": ["Our DFT code, r²SCAN single point with density of states (16 atoms, 162 k-points, 1,152-point k-mesh for the density of states): 96 s on 16 vCPUs (Intel Xeon)."]}}